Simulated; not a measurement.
{"title": "The binding of C–F pairs in CuAl₂", "host": {"structure": "the θ phase", "space_group": "I4/mcm (140)", "sites_in_the_supercell": 96, "its_shortest_side_Å": 12.0}, "method": "Plane-wave PAW DFT in VASP 6.6.1, at 0 K and with no zero-point energy, in one periodic supercell of the ideal crystal. The learned potential PET-MAD proposed starts, and r²SCAN relaxed them. PBEsol and RPBE are single points on those structures, scaled to each one's own volume, and might themselves prefer others. All three share r²SCAN's corrections for a denser k-mesh and for elastic images. Relaxations were at a fixed lattice, at 420 eV on a 2×2×2 shifted mesh. The pairs' began shaken, and any symmetry that they nearly ended with was then made exact. The guests' values are from final single points at 500 eV, on a 4×4×4 shifted mesh, with Gaussian smearing of 0.2 eV extrapolated to none. The denser mesh is 6×6×6 shifted, with r²SCAN's density held, so VASP warns of its stress and forces, which aren't used. The ratios of the host's axes are r²SCAN's in our DFT code, another code. The potential relaxed 34 placings of the pair, and r²SCAN 4 of those: the nearest few, and the potential's lowest. So a lower form, or a bound one further apart, can have been missed. Sites are compared without the correction for images, in the limit where the host is rich in Al, and another composition can favour another site. No run with a guest had spin.", "definitions": "A binding energy is the total energy of the two lone guests' cells, less that of the pair's cell and the perfect one, so it's positive where they attract. It's corrected for each cell's elastic energy with its periodic images, by point dipoles in an anisotropic continuum, from r²SCAN's stresses and stiffness in all three methods. Each guest is on the site that r²SCAN found lowest for it alone, of those listed as tried, and may shift in a pair. Only the lowest place of each sort is given, and another, such as a second kind of void, can lie within 0.03 eV. The host lacks only the atoms that the guests replace. No further vacancy, antisite or third guest takes part, and nothing precipitates, though any of those may lie far lower. Spins are collinear, with no spin–orbit coupling. A relaxation volume is that by which the free crystal would swell, and a moment is that in the atom's own sphere. A guest's neighbours are the host's atoms up to 0.35 Å beyond its nearest. A lone guest's offset of under 0.1 Å from its site may only be left from a shaken start.", "lab_check": "Pairs in compounds haven't been checked against measurements.", "known_errors": "The cell's size is probably the largest error. Going from 108 to 256 atoms moved r²SCAN's binding energy of the closest pair by 0.004 eV (2%) for Al–Al in Cu and 0.005 (10%) for Cu–Cu in Al, but by 0.08 (48%) for Ti–O in Al, whose greatest fell by 0.06 (60%). So one of under about 0.1 eV may be the cell's, even where the methods agree. Relaxing at the coarser settings can leave 0.02 eV, which is 20% of a weak binding of 0.1 eV. In five cases, denser meshes moved r²SCAN's by up to 0.024 eV (at most 14% of a case's largest), and the other two methods', with the shared correction, by up to 0.04 (at most 42%). In two, a higher cutoff with harder datasets moved them by up to 0.008 eV (5%). Those tests moved a lone guest's relaxation volume by up to 1.3 Å³ (20%). A harder search with the same potential, from another seed, found no lower pair in 6 of 6 cases. All these tests were in Al or Cu, but for one of the self-consistent mesh in Mo. Halving the smearing moves a binding energy by 0.005 eV on average (5% of a weak one), and by up to 0.025. No second code has repeated these values.", "host's_volume_per_atom_Å³": {"r²SCAN": 14.35, "PBEsol": 14.46, "RPBE": 15.27}, "lone_guests_in_r²SCAN": {"C": {"site": "between the sites", "other_sites_tried_eV_above_it": {"off-centre in a vacancy of Al": 1.33, "off-centre in a vacancy of Cu": 1.42}, "neighbours_Å": "4 Al at 1.96", "Bader_charge": -2.62, "relaxation_volume_Å³": 7.5, "principal_elastic_dipoles_eV": [4.5, 4.5, 7.0]}, "F": {"site": "between the sites", "other_sites_tried_eV_above_it": {"off-centre in a vacancy of Al": 0.65, "off-centre in a vacancy of Cu": 0.92}, "neighbours_Å": "2 Al at 1.77", "Bader_charge": -1.02, "relaxation_volume_Å³": 11.6, "principal_elastic_dipoles_eV": [4.2, 6.1, 14.2]}}, "pairs": [{"distance_Å": 3.1, "binding_energy_eV": {"r²SCAN": 0.28, "PBEsol": 0.223, "RPBE": 0.21}, "of_which_the_corrections_eV": {"for_images": 0.016, "to_the_densest_mesh": 0.037}, "r²SCAN": {"shared_neighbours": 0, "change_in_relaxation_volume_Å³": -1.2, "host's_largest_move_Å": 0.4, "C": {"neighbours_Å": "4 Al at 1.97", "Bader_charge": -2.59}, "F": {"neighbours_Å": "2 Al at 1.81", "Bader_charge": -1.02}}}, {"distance_Å": 3.85, "binding_energy_eV": {"r²SCAN": 0.211, "PBEsol": 0.214, "RPBE": 0.129}, "of_which_the_corrections_eV": {"for_images": 0.021, "to_the_densest_mesh": 0.021}, "r²SCAN": {"shared_neighbours": 1, "change_in_relaxation_volume_Å³": -1.7, "host's_largest_move_Å": 0.58, "C": {"neighbours_Å": "1 Al at 1.96, 2 Al at 2.00, 1 Al at 2.06, 1 Al at 2.15", "Bader_charge": -2.91}, "F": {"neighbours_Å": "1 Al at 1.78, 1 Al at 1.80", "Bader_charge": -1.02}}}], "greatest_binding_energy_of_these_eV": {"r²SCAN": 0.28, "PBEsol": 0.223, "RPBE": 0.21}, "the_methods'_agreement": {"the_closest_form": "attracts in r²SCAN, PBEsol and RPBE", "each_method's_lowest_form": "attracts in r²SCAN, PBEsol and RPBE", "methods_that_prefer_another_form_than_r²SCAN's_by_over_0.02_eV": "none"}, "pairing_constant": {"about": "The number of pairs over the product of the lone guests' numbers, all three counted per host atom, in a dilute solution at equilibrium. It's summed over the listed forms that bind, each by its number of orientations, and has no vibrational or magnetic entropy, so it's good only to an order of magnitude at best. It's less sure where a lone guest rattles on its site, as F does in Cu, whose 24 orientations could as well count as one. The guests may not move fast enough to reach it.", "log10_at_100_°C": {"r²SCAN": 4.7, "PBEsol": 4.2, "RPBE": 3.7}, "log10_at_400_°C": {"r²SCAN": 3.1, "PBEsol": 2.9, "RPBE": 2.5}}, "atoms_near_r²SCAN's_lowest_pair_Å": "C 0.00 0.00 0.00; F 0.00 0.00 3.10; Al 1.23 -1.23 3.57; Al -1.23 1.23 3.57; Al 1.16 1.16 1.09; Al -1.16 -1.16 1.09; Al -1.03 1.03 -1.33; Al 1.03 -1.03 -1.33; Al 2.09 2.09 3.57; Al -2.09 -2.09 3.57; Cu -3.07 0.00 -0.08; Cu 3.07 0.00 -0.08; Cu 0.00 -3.07 -0.08; Cu 0.00 3.07 -0.08; Cu 3.02 0.00 2.33; Cu 0.00 -3.02 2.33; Cu 0.00 3.02 2.33; Cu -3.02 0.00 2.33; Al 2.11 -2.11 1.14; Al -2.11 2.11 1.14; Al 0.96 0.96 6.00; Al -0.96 -0.96 6.00; Al -2.14 -2.14 -1.35; Al 2.14 2.14 -1.35", "doubts": ["Some of these results are doubtful; see the notes after them."], "notes_on_the_results": {"doubts": ["Some of the density's maxima lie between the atoms, and their electrons count in no Bader charge.", "r²SCAN's binding energy is still +0.21 eV in the farthest form, so further shells, and the guests' periodic images, may matter too."]}, "run_times": ["a reference's energy against its size, by r²SCAN in VASP, 3 runs (4 to 6 atoms): 88 to 1,612 s each on 32 vCPUs (AMD EPYC).", "a reference's energy against its size, by PBEsol in VASP (6 atoms): 805 s on 32 vCPUs (AMD EPYC).", "a reference's energy against its size, by RPBE in VASP (6 atoms): 822 s on 32 vCPUs (AMD EPYC).", "a relaxation by r²SCAN at the quick settings, in VASP, 26 runs (96 to 98 atoms): 474 to 9,982 s each on 32 vCPUs (AMD EPYC, Intel Xeon).", "the strained host, for its stiffness, by r²SCAN in VASP, 6 runs (6 atoms): 891 to 1,284 s each on 32 vCPUs (AMD EPYC).", "tests of the perfect cell for a distortion and a moment, by r²SCAN in VASP (96 atoms): 3,405 s on 32 vCPUs (Intel Xeon).", "a single point by r²SCAN at the final settings, and on a denser mesh with its density held, in VASP, 9 runs (96 to 98 atoms): 1,790 to 12,250 s each on 32 vCPUs (AMD EPYC, Intel Xeon).", "a search with the learned potential PET-MAD, 13 runs: 29 to 218 s each on 8 vCPUs (AMD EPYC, Intel Xeon).", "a single point by PBEsol at the final settings, in VASP, 5 runs (96 to 98 atoms): 470 to 1,271 s each on 32 vCPUs (AMD EPYC, Intel Xeon).", "a single point by RPBE at the final settings, in VASP, 5 runs (96 to 98 atoms): 765 to 1,805 s each on 32 vCPUs (AMD EPYC)."]}